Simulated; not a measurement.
{"series": "added HX (5.6 per nm², or 3/2 for each (1×1) cell of the unreconstructed face), on a rearranged form of bare monoclinic ZrO₂(001)", "what_changes": "the halogen X", "about": "These values are gathered from the members' own records, and the series may have further members that aren't given here. A pair of members is compared in the methods that have both. The methods disagree on it if two put it in opposite orders, each by more than any stated margin, and it's otherwise too close to tell if one is within that margin. Signs are counted likewise. A percentage is null where the mean size is within the margin. Agreement between methods doesn't show that they're right.", "quantities": [{"quantity": "the mean energy of HX(g) → HX(surface, split or whole), in eV", "methods_and_checks": ["r²SCAN+rVV10, on the lowest structures that a search on learned potentials and DFT's relaxations found. A mean or a change counts from the starting surface. RPBE, rev-vdW-DF2 and HSE06 are single points on the r²SCAN+rVV10 structures and lattice, and of those only rev-vdW-DF2 has dispersion. The cell keeps the untreated lattice, so a modified layer can be strained. Energies have no zero-point, thermal or spin–orbit terms, and none is a barrier. These values haven't been checked against measurements. The starting surface is a rearranged form, which a search with nothing added found below the surface as it was first made."], "members": [{"member": "F", "note": "Back bonds broken in the cell: 2. Added atoms that lie beneath a neighbour, other than H on N, O or a halogen: 0. Still whole: 0 of the 6 HF. Formed, and still on the surface: 2 H₂O (2 bonded to an atom of the surface).", "r²SCAN+rVV10": -2.16, "RPBE": -1.37, "rev-vdW-DF2": -1.9, "HSE06": -1.82}, {"member": "Cl", "note": "Back bonds broken in the cell: 2. Added atoms that lie beneath a neighbour, other than H on N, O or a halogen: 0. Still whole: 0 of the 6 HCl. New bonds among the surface's own atoms: 2 Zr–O. These changes count from the rearranged start. Of the back bonds of the surface as it was first made it breaks fewer (none), so some may only undo that rearrangement.", "r²SCAN+rVV10": -1.76, "RPBE": -0.75, "rev-vdW-DF2": -1.49, "HSE06": -1.37}, {"member": "Br", "note": "Back bonds broken in the cell: 5. Added atoms that lie beneath a neighbour, other than H on N, O or a halogen: 0. Atoms other than H, N, O, S and halogens that lie over 1.2 Å from the starting places that they best match: 1 Zr (up to 5.9 Å; 1 lifted by over 1.5 Å, and at most 2.1). Still whole: 0 of the 6 HBr. New bonds among the surface's own atoms: 4 Zr–O. Formed, and still on the surface: 1 H₂O (1 bonded to an atom of the surface).", "r²SCAN+rVV10": -1.74, "RPBE": -0.87, "rev-vdW-DF2": -1.5, "HSE06": -1.41}], "agreement": {"margin": 0.03, "all methods": {"on_each_member's_sign": {"agree": 3, "disagree": 0}, "on_each_pair's_order": {"agree": 2, "disagree": 0, "too_close_to_tell": 1}}, "RPBE against r²SCAN+rVV10": {"on_each_member's_sign": {"agree": 3, "disagree": 0}, "on_each_pair's_order": {"agree": 2, "disagree": 0, "too_close_to_tell": 1}, "mean_difference": 0.89, "mean_absolute_difference_as_percent_of_the_mean_size": 47.2, "mean_absolute_difference_in_changes_between_members_as_percent_of_their_mean_size": 52.4}, "rev-vdW-DF2 against r²SCAN+rVV10": {"on_each_member's_sign": {"agree": 3, "disagree": 0}, "on_each_pair's_order": {"agree": 2, "disagree": 0, "too_close_to_tell": 1}, "mean_difference": 0.257, "mean_absolute_difference_as_percent_of_the_mean_size": 13.6, "mean_absolute_difference_in_changes_between_members_as_percent_of_their_mean_size": 7.1}, "HSE06 against r²SCAN+rVV10": {"on_each_member's_sign": {"agree": 3, "disagree": 0}, "on_each_pair's_order": {"agree": 2, "disagree": 0, "too_close_to_tell": 1}, "mean_difference": 0.353, "mean_absolute_difference_as_percent_of_the_mean_size": 18.7, "mean_absolute_difference_in_changes_between_members_as_percent_of_their_mean_size": 14.3}}}, {"quantity": "the rise of the vacuum level over the slab's inside, in eV", "methods_and_checks": ["r²SCAN+rVV10, on the lowest structures that a search on learned potentials and DFT's relaxations found. A mean or a change counts from the starting surface. RPBE, rev-vdW-DF2 and HSE06 are single points on the r²SCAN+rVV10 structures and lattice, and of those only rev-vdW-DF2 has dispersion. The cell keeps the untreated lattice, so a modified layer can be strained. Energies have no zero-point, thermal or spin–orbit terms, and none is a barrier. These values haven't been checked against measurements. The starting surface is a rearranged form, which a search with nothing added found below the surface as it was first made. A rebuilt layer's shift of levels depends on the structure that its search ended in, which all the methods share. In 76 such layers a second search moved it by a mean 22% (0.24 eV) in r²SCAN+rVV10, and by up to 2 eV, with a change of sign. It moved 78 plain overlayers' shifts by a mean 4%, and seven of those by 0.05 to 0.5 eV."], "members": [{"member": "F", "r²SCAN+rVV10": -0.65, "RPBE": -0.61, "rev-vdW-DF2": -0.64, "HSE06": -0.66}, {"member": "Cl", "r²SCAN+rVV10": 0.24, "RPBE": 0.28, "rev-vdW-DF2": 0.17, "HSE06": 0.21}, {"member": "Br", "r²SCAN+rVV10": 0.19, "RPBE": 0.25, "rev-vdW-DF2": 0.11, "HSE06": 0.15}], "agreement": {"margin": 0.03, "all methods": {"on_each_member's_sign": {"agree": 3, "disagree": 0}, "on_each_pair's_order": {"agree": 2, "disagree": 0, "too_close_to_tell": 1}}, "RPBE against r²SCAN+rVV10": {"on_each_member's_sign": {"agree": 3, "disagree": 0}, "on_each_pair's_order": {"agree": 2, "disagree": 0, "too_close_to_tell": 1}, "mean_difference": 0.0467, "mean_absolute_difference_as_percent_of_the_mean_size": 13.0, "mean_absolute_difference_in_changes_between_members_as_percent_of_their_mean_size": 2.2}, "rev-vdW-DF2 against r²SCAN+rVV10": {"on_each_member's_sign": {"agree": 3, "disagree": 0}, "on_each_pair's_order": {"agree": 3, "disagree": 0}, "mean_difference": -0.0467, "mean_absolute_difference_as_percent_of_the_mean_size": 14.8, "mean_absolute_difference_in_changes_between_members_as_percent_of_their_mean_size": 10.1}, "HSE06 against r²SCAN+rVV10": {"on_each_member's_sign": {"agree": 3, "disagree": 0}, "on_each_pair's_order": {"agree": 3, "disagree": 0}, "mean_difference": -0.0267, "mean_absolute_difference_as_percent_of_the_mean_size": 7.4, "mean_absolute_difference_in_changes_between_members_as_percent_of_their_mean_size": 3.4}}}, {"quantity": "the energy to take off ZrX₄(g), in eV", "methods_and_checks": ["r²SCAN+rVV10. Each value is one local removal from the lowest structure that a search found, with ligands from within 5 Å. What stays behind was only relaxed, so a value is an upper bound, and can jump by several eV between members with the atom that was within reach and how well its hole heals. All the methods share those structures, so their agreement doesn't make such a jump a trend in etching. None has been checked against a measurement. RPBE, rev-vdW-DF2 and HSE06 are single points on the r²SCAN+rVV10 structures and lattice, and of those only rev-vdW-DF2 has dispersion. The cell keeps the untreated lattice, so a modified layer can be strained. Energies have no zero-point, thermal or spin–orbit terms, and none is a barrier."], "members": [{"member": "F", "note": "Bonds cut: 5 Zr–O and 6 Zr–F. It had 2 of its 4 ligands, and took 2 from other atoms.", "r²SCAN+rVV10": 5.07, "RPBE": 2.31, "rev-vdW-DF2": 4.24, "HSE06": 3.85}, {"member": "Cl", "note": "Bonds cut: 5 Zr–O and 7 Zr–Cl. It had 1 of its 4 ligands, and took 3 from other atoms.", "r²SCAN+rVV10": 4.59, "RPBE": 0.63, "rev-vdW-DF2": 3.77, "HSE06": 2.85}, {"member": "Br", "note": "Bonds cut: 3 Zr–O and 3 Zr–Br. It had 3 of its 4 ligands, and took 1 from other atoms.", "r²SCAN+rVV10": 3.93, "RPBE": 0.94, "rev-vdW-DF2": 3.28, "HSE06": 2.65}], "agreement": {"margin": 0.03, "all methods": {"on_each_member's_sign": {"agree": 3, "disagree": 0}, "on_each_pair's_order": {"agree": 2, "disagree": 1}}, "RPBE against r²SCAN+rVV10": {"on_each_member's_sign": {"agree": 3, "disagree": 0}, "on_each_pair's_order": {"agree": 2, "disagree": 1}, "mean_difference": -3.24, "mean_absolute_difference_as_percent_of_the_mean_size": 71.4, "mean_absolute_difference_in_changes_between_members_as_percent_of_their_mean_size": 105.3}, "rev-vdW-DF2 against r²SCAN+rVV10": {"on_each_member's_sign": {"agree": 3, "disagree": 0}, "on_each_pair's_order": {"agree": 3, "disagree": 0}, "mean_difference": -0.767, "mean_absolute_difference_as_percent_of_the_mean_size": 16.9, "mean_absolute_difference_in_changes_between_members_as_percent_of_their_mean_size": 15.8}, "HSE06 against r²SCAN+rVV10": {"on_each_member's_sign": {"agree": 3, "disagree": 0}, "on_each_pair's_order": {"agree": 3, "disagree": 0}, "mean_difference": -1.41, "mean_absolute_difference_as_percent_of_the_mean_size": 31.2, "mean_absolute_difference_in_changes_between_members_as_percent_of_their_mean_size": 45.6}}}, {"quantity": "the energy to take off H₂O(g), in eV", "methods_and_checks": ["r²SCAN+rVV10. Each value is one local removal from the lowest structure that a search found, with ligands from within 5 Å. What stays behind was only relaxed, so a value is an upper bound, and can jump by several eV between members with the atom that was within reach and how well its hole heals. All the methods share those structures, so their agreement doesn't make such a jump a trend in etching. None has been checked against a measurement. RPBE, rev-vdW-DF2 and HSE06 are single points on the r²SCAN+rVV10 structures and lattice, and of those only rev-vdW-DF2 has dispersion. The cell keeps the untreated lattice, so a modified layer can be strained. Energies have no zero-point, thermal or spin–orbit terms, and none is a barrier."], "members": [{"member": "F", "note": "Bonds cut: 1 Zr–O. It had 2 of its 2 ligands already.", "r²SCAN+rVV10": 1.3, "RPBE": 0.59, "rev-vdW-DF2": 1.15, "HSE06": 0.97}, {"member": "Cl", "note": "Bonds cut: 2 Zr–O and 1 O–H. It had 1 of its 2 ligands, and took 1 from other atoms.", "r²SCAN+rVV10": 1.66, "RPBE": 0.75, "rev-vdW-DF2": 1.4, "HSE06": 1.39}, {"member": "Br", "note": "Bonds cut: 1 Zr–O. It had 2 of its 2 ligands already.", "r²SCAN+rVV10": 1.15, "RPBE": 0.4, "rev-vdW-DF2": 0.98, "HSE06": 0.81}], "agreement": {"margin": 0.03, "all methods": {"on_each_member's_sign": {"agree": 3, "disagree": 0}, "on_each_pair's_order": {"agree": 3, "disagree": 0}}, "RPBE against r²SCAN+rVV10": {"on_each_member's_sign": {"agree": 3, "disagree": 0}, "on_each_pair's_order": {"agree": 3, "disagree": 0}, "mean_difference": -0.79, "mean_absolute_difference_as_percent_of_the_mean_size": 57.7, "mean_absolute_difference_in_changes_between_members_as_percent_of_their_mean_size": 39.2}, "rev-vdW-DF2 against r²SCAN+rVV10": {"on_each_member's_sign": {"agree": 3, "disagree": 0}, "on_each_pair's_order": {"agree": 3, "disagree": 0}, "mean_difference": -0.193, "mean_absolute_difference_as_percent_of_the_mean_size": 14.1, "mean_absolute_difference_in_changes_between_members_as_percent_of_their_mean_size": 21.6}, "HSE06 against r²SCAN+rVV10": {"on_each_member's_sign": {"agree": 3, "disagree": 0}, "on_each_pair's_order": {"agree": 3, "disagree": 0}, "mean_difference": -0.313, "mean_absolute_difference_as_percent_of_the_mean_size": 22.9, "mean_absolute_difference_in_changes_between_members_as_percent_of_their_mean_size": 13.7}}}]}